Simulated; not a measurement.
{"material": "Fd-3m Si(100) on P4/nmm BiOF(001)", "family": "junctions of semiconductors and insulators", "design": {"substrate": "BiOF", "film": "Si", "fit": 1}, "method": "One abrupt interface between two stoichiometric slabs in vacuum, at 0 K, with the film strained to the substrate. Indices are on the axes of each space group's standard setting. Each crystal was relaxed beforehand in r²SCAN+rVV10 in VASP. The learned potential PET-MAD ranked its faces and endings, and with D3 chose the arrangement, and but for magnetic metals and some other magnets set the film's thinning and inner displacements and each slab's far face, which DFT holds as they are. r²SCAN+rVV10 in our DFT code (PAW, 480 eV, dipole correction) relaxed up to 6 Å on each side of the interface, and the same atoms of each slab alone, for up to three pairs of endings. The values are those of the pair with the highest work of separation less the cost of its two cuts, which is the potential's less what the bare slabs gain in DFT. Band edges are those of the unstrained bulk crystals in HSE06, plus any spin–orbit shift, lined up by the atoms' potentials in each slab's middle, and followed to the interface along any field there. The spin–orbit shifts of BiOF are HSE06's own, on that build. They're how far the whole zone's edges move, against the mean potential, when the coupling is turned on.", "check_against_measurements": {"summary": "The valence offsets were compared with published measurements on 103 pairs, whatever face was measured, and the conduction offsets on 40, many of them derived from measured gaps. They were 0.91 and 0.93 eV off (root mean square). Half of the valence offsets were within 0.38 eV, but 19 missed by over 1 eV, and the worst by 3.9 eV. Sorted afterwards, those with a face that is said to be made neutral by a partly filled plane, or with a warning of a field, did no better than predicting no change, and those with a gap of over 6 eV were about 1.2 eV off. The work and the dipole are unchecked. About a fifth of the library was added after this comparison: most of its magnets, ordered alloys and semimetals, every crystal of over 24 atoms, and those with Pr, Nd or a noble gas.", "properties": {"valence offset": {"bar": "missed, with a mean error in a change of 0.92 eV, against a bar of 0.35 and 1.76 for predicting no change", "least_change_taken_as_resolved": "0.95 eV"}, "conduction offset": {"bar": "missed, with a mean error in a change of 0.70 eV, against a bar of 0.35 and 1.42 for predicting no change", "least_change_taken_as_resolved": "0.95 eV"}}}, "known_limit": "Our DFT code often warns that a k-mesh, which is shifted off Γ, lacks the crystal's symmetry. For 107 bulk crystals with that warning, the HSE06 gaps were within 0.1 eV of VASP's. Its effect on the slabs is untested.", "warnings": ["Nothing tests how far the two crystals would react in time, or whether this interface could be grown. Other faces, endings or oxygen contents can give very different values."], "caution": "Some of these results are doubtful; see the notes after them.", "substrate": {"formula": "BiOF", "space_group": "P4/nmm", "lattice_lengths_A": [3.729, 3.729, 6.179], "face": "(001)", "cells_in_the_ending": 1, "outer_planes_before_relaxing": "F, Bi at 0.8 Å, O₂ at 2.1 Å", "on_the_relaxed_bare_face": "each element's outermost atom lies at a depth of 0.0 Å for F, 0.8 Å for Bi and 2.1 Å for O", "hse06_gap_eV": 4.09, "r2scan_rvv10_gap_without_spin_orbit_coupling_eV": 3.78, "spin_orbit_coupling_included": true, "bare_ionisation_energy_eV": 7.51, "bare_electron_affinity_eV": 3.42}, "film": {"formula": "Si", "space_group": "Fd-3m", "lattice_lengths_A": [5.431, 5.431, 5.431], "face": "(100)", "cells_in_the_ending": 1, "outer_planes_before_relaxing": "Si, Si at 1.4 Å, Si at 2.7 Å", "note": "The lattice lengths are the unstrained crystal's, and the bare levels the strained film's.", "hse06_gap_eV": 1.12, "r2scan_rvv10_gap_without_spin_orbit_coupling_eV": 0.72, "spin_orbit_coupling_included": false, "bare_ionisation_energy_eV": 5.49, "bare_electron_affinity_eV": 4.37}, "fit": "1 cell of Si(100) on 1 of BiOF(001), with [01-1] along [100], in 13.9 Å² and 37 atoms; the film is strained by −2.9% and −2.9% in the plane and +2.6% along its normal", "values": {"valence_offset_eV": 3.81, "conduction_offset_eV": 0.84, "work_of_separation_J_per_m2": null, "shortest_distance_across_A": 1.83, "interface_dipole_eV": 1.79, "alignment": "staggered (type II), with the lower conduction edge in BiOF and the higher valence edge in Si"}, "standard_errors": {}, "definitions": {"valence_offset_eV": "The film's valence edge less the substrate's.", "conduction_offset_eV": "The film's conduction edge less the substrate's.", "work_of_separation_J_per_m2": "The energy to part the interface into two relaxed slabs, with the film still strained.", "shortest_distance_across_A": "The shortest distance between an atom of the substrate and one of the film.", "interface_dipole_eV": "How far joining raises the film's levels against the substrate's, from where a common vacuum level puts them."}, "search": ["BiOF ends, before relaxing and in one cell of its face, in F, Bi at 0.8 Å, O₂ at 2.1 Å", "Si ends, before relaxing and in one cell of its face, in Si, Si at 1.4 Å, Si at 2.7 Å", "the far face of Si, away from the interface, is capped with hydrogen, which the count of atoms includes"], "other_endings": [], "bonding": "shortest distance across 1.83 Å (Si–F, the film's atom first); contacts within 1.17 times their covalent radii and 0.7 Å of both atoms' shortest: Si–F 7.2 per nm² at 1.83 Å", "structure": {"cell_A": [[3.729, 0.0, 0.0], [0.0, 3.729, 0.0], [0.0, 0.0, 56.0]], "symbols": "F Bi O O Bi F F Bi O O Bi F F Bi O O Bi F Si Si Si Si Si Si Si Si Si Si Si Si Si Si Si Si Si H H", "substrate_atoms": 18, "positions_from_the_learned_potential_A": [[2.0, 0.17, 7.15], [3.63, 1.75, 7.97], [3.71, 3.71, 9.28], [1.84, 1.85, 9.28], [1.82, 3.67, 10.57], [0.05, 1.94, 11.44], [1.86, 0.0, 13.32], [0.0, 1.86, 14.17], [0.0, 0.0, 15.47], [1.86, 1.86, 15.47], [1.86, 0.0, 16.77], [0.0, 1.86, 17.62], [1.86, 0.13, 19.59], [0.0, 1.83, 20.35], [3.73, 0.02, 21.66], [1.86, 1.88, 21.69], [1.87, 0.0, 22.95], [0.0, 2.04, 23.83], [3.42, 1.8, 47.46], [0.03, 3.67, 46.13], [1.89, 3.66, 44.75], [1.86, 1.8, 43.36], [3.72, 1.8, 41.97], [3.72, 3.66, 40.58], [1.86, 3.66, 39.18], [1.86, 1.8, 37.79], [3.72, 1.8, 36.4], [3.72, 3.66, 35.01], [1.86, 3.66, 33.61], [1.86, 1.8, 32.22], [3.72, 1.8, 30.83], [3.72, 3.66, 29.44], [1.86, 3.67, 28.04], [1.85, 1.81, 26.63], [3.72, 1.15, 25.41], [0.2, 1.8, 48.85], [1.94, 1.8, 47.64]], "relaxed_positions_A": [[2.0, 0.17, 7.15], [3.63, 1.75, 7.97], [3.71, 3.71, 9.28], [1.84, 1.85, 9.28], [1.82, 3.67, 10.57], [0.05, 1.94, 11.44], [1.86, 0.0, 13.32], [0.0, 1.86, 14.17], [0.0, 0.0, 15.47], [1.86, 1.86, 15.47], [1.86, 0.0, 16.77], [0.0, 1.86, 17.62], [1.86, -0.02, 19.49], [-0.0, 1.9, 20.35], [3.73, 0.03, 21.63], [1.86, 1.88, 21.67], [1.86, 0.02, 22.94], [-0.0, 2.04, 23.82], [3.42, 1.81, 47.47], [0.03, 3.67, 46.15], [1.89, 3.67, 44.76], [1.86, 1.8, 43.37], [3.72, 1.8, 41.99], [3.72, 3.67, 40.59], [1.86, 3.67, 39.2], [1.86, 1.8, 37.81], [3.72, 1.8, 36.42], [3.72, 3.67, 35.02], [1.86, 3.67, 33.63], [1.86, 1.8, 32.24], [3.72, 1.8, 30.84], [3.72, 3.66, 29.45], [1.86, 3.67, 28.05], [1.86, 1.82, 26.63], [3.72, 1.13, 25.4], [0.2, 1.8, 48.87], [1.95, 1.81, 47.66]], "largest_force_eV_per_A": 0.066}, "notes_on_the_results": {"warnings": ["Alone, the slab of Si has states deep in its gap, as a face that isn't fully reconstructed does. Its bare levels, the dipole and the work may therefore be far from a real surface's, and so may the line-up where the crystals hardly bond.", "The comparison with measurements had no search of the whole zone, and took every spin–orbit shift from r²SCAN, so it doesn't test how the edges of BiOF are found here."], "why_null": "Values of work_of_separation_J_per_m2 that aren't known to be sound are left out."}, "run_times": ["structure search with the learned potential PET-MAD and D3 (37 atoms): 98 s on 16 vCPUs (AMD EPYC).", "r²SCAN+rVV10 potentials and edges of a bulk crystal in our DFT code, 2 runs (2 to 6 atoms): 4 to 5 s each on 16 vCPUs (AMD EPYC, Intel Xeon).", "HSE06 band edges of a bulk crystal in our DFT code, 2 runs (2 to 6 atoms): 6 s each on 16 vCPUs (AMD EPYC, Intel Xeon).", "r²SCAN+rVV10 relaxation of a slab in our DFT code, 3 runs (18 to 37 atoms): 14 to 80 s each on 16 vCPUs (AMD EPYC).", "r²SCAN+rVV10 single point of a slab in our DFT code, 3 runs (18 to 37 atoms): 8 to 22 s each on 16 vCPUs (AMD EPYC).", "HSE06 band edges of BiOF, at listed points and over the zone, in our DFT code (6 atoms): 12 s on 16 vCPUs (AMD EPYC).", "HSE06 band edges of BiOF over the zone, without and with spin–orbit coupling, each started from r²SCAN, in our DFT code (6 atoms): 38 s on 16 vCPUs (Intel Xeon).", "HSE06 band edges of Si, at listed points and over the zone, in our DFT code (2 atoms): 7 s on 16 vCPUs (AMD EPYC)."]}